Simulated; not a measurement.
{"formula": "Fr3K(TeO3)2", "space_group": "P-3m1", "property": "Bader charges", "method": {"name": "r²SCAN+rVV10, with Bader's analysis of the density", "program": "our DFT code", "known_error": "In our tests on over 100 crystals, our DFT code's and VASP's mean charges of an element differed by 0.01 e in the median, and by about 0.3 e at most, in perchlorates, where our DFT code's match a calculation with all the electrons."}, "notes": ["A Bader charge is not an oxidation state: in a salt it's usually smaller, and in an alloy it also counts how the atoms share the space.", "Our own script averages the atoms' charges, and gives any maximum of the density on a bond between two like atoms of a non-metal or metalloid to those atoms.", "The values leave out spin–orbit coupling.", "The remaining notes are on the crystal's structure and ground state.", "Nearly all the compounds of Fr from which the hull is built are copies of like elements' compounds, so a missing competing phase is likelier than usual.", "The gap in r²SCAN+rVV10 is typically 20 to 30% too narrow, by our tests."], "values": {"mean_charges_e": {"Fr": 0.86, "K": 0.88, "Te": 2.09, "O": -1.27}, "mean_basin_volumes_Å3": {"Fr": 39.8, "K": 19.1, "Te": 26.6, "O": 18.2}}, "structure": {"cell": {"a": 6.596, "c": 7.984}, "sites": [["Fr", "1a", 0, 0, 0], ["Fr", "2d", "1/3", "2/3", 0.3522], ["K", "1b", 0, 0, 0.5], ["Te", "2d", "1/3", "2/3", 0.817], ["O", "6i", 0.1882, 0.8118, 0.7121]], "relaxed_in": "r²SCAN+rVV10", "starting_structure": "a guess, made by putting other elements into another crystal's structure, with its cell estimated from like compounds, by learned potentials and a fit to DFT's volumes"}, "ground_state": {"method": "r²SCAN+rVV10", "program": "our DFT code", "energy_above_hull_meV_per_atom": 0, "magnetic_order": "none"}, "run_times": {"this_property": ["Our DFT code, r²SCAN+rVV10 single point with Bader charges (12 atoms, 144 k-points): 41 s on 4 vCPUs (Intel Xeon)."]}}